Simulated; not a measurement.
{"formula": "Ba2PuS6", "space_group": "P4_2/nmc", "property": "orbital make-up of the electronic states", "method": {"name": "r²SCAN+rVV10, with Löwdin's projections of the states", "program": "our DFT code", "known_error": "In our tests on 61 crystals, our DFT code and VASP agreed within 0.05 eV on a centre and 1 point on a share nine times in ten, but another choice of orbitals often changes a share by 10 to 60% of itself, and typically moves a centre by 0.1 eV, or by 0.3 for an early metal's d and 0.7 for a metal's p."}, "notes": ["Our DFT code projects the states on free atoms' orbitals, made orthogonal by Löwdin's method, and our own script averages over energy, so counts and shares are approximate.", "A shell's centre is the mean energy of the middle 80% of its filled states, over all its element's atoms, and its marks are the means around their 10% and 90% points. Its count includes its share of the bonds, so a formally empty shell has one too.", "Energies are from the valence-band top, and states are counted down to −12 eV, or −17 for Ba 5p, Pu 6d and S 3p. A shell may have gaps between its marks, so its centre is a mean and needn't be a level. Weight in a distant band can pull a mark far out, and the centre too.", "In reality the 5f states of Pu are much changed by spin–orbit coupling and by correlation, which are left out, so their figures are only a rough guide.", "The shares of the highest filled and the lowest empty state are means over any states that are degenerate with them. Those within 0.3 eV can differ, since a flatter band nearby can outweigh that state.", "The rest of the states lies in shells that aren't named, such as most elements' outer s, or in no orbital, as between the atoms. Most metals' empty p shells aren't projected on, so their neighbours' counts and shares take in part of that weight.", "The empty d shell of Ba is projected on for the shares, and not for the counts.", "The d shells of Ba and Pu are wide enough to take in part of the neighbours' states, so their weight in the filled states can be too high.", "These states are calculated without spin–orbit coupling, which would split Ba 5p.", "The remaining notes are on the crystal's structure and ground state.", "A partly filled 5f shell has several states in r²SCAN, and a calculation can end in one that is up to 0.1 eV per atom above the lowest, with another gap and another ranking of the magnetic orders.", "r²SCAN puts the filled 5f levels of plutonium too high and the empty ones too low, so the real gap may be much wider than r²SCAN's.", "With spin–orbit coupling a gap in r²SCAN+rVV10 is usually too narrow, so it needn't be nearer the real one than the gap without.", "r²SCAN+rVV10 can choose the wrong magnetic order, or give one to a crystal that really has none."], "caution": "The crystal's structure or ground state is in some doubt; see the notes after the results.", "structure": {"origin_choice": 2, "cell": {"a": 5.425, "c": 15.689}, "sites": [["Ba", "4c", 0.75, 0.25, 0.1171], ["Pu", "2a", 0.75, 0.25, 0.75], ["S", "4d", 0.25, 0.25, 0.2286], ["S", "8g", 0.25, 0.5594, 0.4166]], "relaxed_in": "r²SCAN+rVV10", "starting_structure": "a guess, made by putting other elements into another crystal's structure, and relaxing or resizing it with learned potentials"}, "values": {"filled_shells": {"Ba 5p": {"electrons_per_atom": 6.0, "centre_eV": -12.33, "lower_mark_eV": -12.8, "upper_mark_eV": -11.2}, "Pu 6d": {"electrons_per_atom": 2.6, "centre_eV": null, "lower_mark_eV": null, "upper_mark_eV": -1.4}, "Pu 5f": {"electrons_per_atom": 5.1, "centre_eV": -1.35, "lower_mark_eV": -2.4, "upper_mark_eV": -0.5}, "S 3p": {"electrons_per_atom": 4.6, "centre_eV": -2.44, "lower_mark_eV": -5.3, "upper_mark_eV": -0.5}}, "shares_within_0.3_eV_of_the_valence_band_top_percent": {"S 3p": 76, "Pu 5f": 15, "Ba 5d": 4, "Pu 6d": 2, "the rest": 3}, "shares_within_0.3_eV_of_the_conduction_band_bottom_percent": {"Pu 5f": 82, "S 3p": 14, "Ba 5d": 2, "Pu 6d": 1, "the rest": 2}, "shares_of_the_highest_filled_state_percent": {"S 3p": 87, "Pu 5f": 7, "Pu 6d": 2, "Ba 5d": 2, "the rest": 3}, "shares_of_the_lowest_empty_state_percent": {"Pu 5f": 91, "S 3p": 7, "Ba 5d": 1, "the rest": 1}}, "ground_state": {"method": "r²SCAN+rVV10", "program": "our DFT code", "energy_above_hull_meV_per_atom": 0, "magnetic_order": "antiferromagnetic"}, "notes_on_the_results": {"notes": ["Part of Pu 6d lies far down, among the s bands, which pull its lower mark down to −13.0 eV, and can pull its centre too, which comes out at −5.00 eV, so neither is given as a value.", "The highest energy at which Ba 5p holds most of the states is −12.06 eV, and the next band begins 0.30 eV above that.", "The remaining notes are on the crystal's structure and ground state.", "The ground state's moments on plutonium are the spins alone, without the orbital moments that spin–orbit coupling brings. The real moments on plutonium, and their order, may be quite different, or they may vanish.", "In its magnetic order, a distortion strains the crystal by up to 0.7% and shifts atoms by up to 0.03 Å, which is averaged out in the structure that is given.", "The ground state's band edges weren't searched for again with spin–orbit coupling, so its gap with that may be too wide."]}, "run_times": {"this_property": ["Our DFT code, r²SCAN+rVV10 single point with density of states, 2 runs (36 atoms, 48 k-points, 224-point k-mesh for the density of states, spin-polarised): 5.6 to 6.2 min each on 16 vCPUs (Intel Xeon).", "Of these, the runs added for the analysis of the shells (methods run: r²SCAN+rVV10) used 99 vCPU-minutes.", "Of these, the runs added for the analysis of the band edges (methods run: r²SCAN+rVV10) used 90 vCPU-minutes.", "A calculation may also rest on runs that weren't added for it."]}}